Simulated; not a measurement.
{"subject": "Diffusion of O as an interstitial along the coincidence interface of Al3Sc(111) with Ta-terminated WC-type TaN(0001)", "series": ["Interstitials diffusing along the coincidence interface of Al3Sc(111) with Ta-terminated WC-type TaN(0001), in which the moving element changes", "Diffusion of O as an interstitial along interfaces of Al3Sc (L12), in which the liner or cap changes"], "method": "Plane-wave PAW r²SCAN, at a cutoff of 540 eV, with no spin–orbit coupling, zero-point energy, tunnelling or entropy. The periodic cell has 156 sites and one defect, 10.0 Å from its images. Its size is fixed, as are the atoms at its second interface, 14.3 Å away through the Al3Sc and 11.1 Å on the other side. The perfect crystal's cell has 108 sites, and meshes that are about as dense. A learned potential proposed the defect's forms and the hops between them, some of several atoms at once, from 4.5 Å into the Al3Sc, where heights are negative, to 1.0 Å beyond the interface. The guest wasn't tried on the sites of the TaN or inside that, where it may lie lower. An optimiser of ours then relaxed on r²SCAN's forces the forms that might be lowest, and the forms and saddles of the lowest routes, aiming at 0.03 eV/Å, on 4 k-points and with a Gaussian smearing of 0.25 eV. Those runs had no spin. Hops in which atoms pass from site to site in a ring round the cell, or that take an antisite about half its width from the rest of the defect, were left out. Each relaxed hop was traced from end to end, in steps that move no atom by more than about 1 Å, so a short one may have no points but its ends and its top. No frequencies were calculated. Each energy is a single point on 27 k-points, with a search for lower electronic states, extrapolated from a smearing of 0.15 eV. There the program solves a few k-points and interpolates to the rest, and the search's trials take a coarser mesh. The other methods are such single points on r²SCAN's deciding structures, on 27 k-points, scaled to their own volume of Al3Sc: PBEsol (510 eV, lengths × 0.9961) and RPBE (510 eV, lengths × 1.0128). Lengths, charges and moments are r²SCAN's. A route is a chain of hops that carries O on without end, at least partly along the named direction, and its migration barrier is its highest point over that defect's lowest form. Each migration barrier counts from the lowest state in its own cell, so where the interface binds the mover it can have a higher one than the crystal and still carry more.", "known_errors": "In random cases without a gap, a second search, twice as hard and on another potential, changed the easiest direction's value by 0.03 eV on average (2% of the mean value), and by over 0.1 eV in 4 of 32, and the other direction's by 0.02 eV on average (1% of the mean value), and by over 0.1 eV in 3 of 32. In tests, mostly of metals' grain boundaries, a new search in a cell of about twice the area changed the easiest direction's value by 0.15 eV on average (8% of the mean value), and by over 0.1 eV in 7 of 12, and the other direction's by 0.13 eV on average (6% of the mean value), and by over 0.1 eV in 3 of 11. One ordered boundary or interface at 0 K isn't a real one, which is more disordered and has many routes.", "lab_check": "This sort missed its lab check, of activation energies along wires' interfaces. Differences between liners or caps were off by 0.39 eV, or 128% of their measured size. Real liners and caps are often amorphous, and ours are crystals.", "clean_interface": {"method": "r²SCAN", "surface_cells_of_wire_and_partner": [1, 4], "angle_between_their_shortest_lattice_vectors_deg": 0.0, "wire_strain_percent": 0, "partner_principal_strains_percent": [-1.6, -1.6], "wire_thickness_A": 14.3, "partner_thickness_A": 11.1, "wire_atoms_in_a_full_layer": 12, "wire_atoms_added_at_the_interface": 0, "wires_outer_layers": [{"atoms": 12, "spacing_from_the_partners_first_layer_A": 2.37}], "pairs_across_the_interface": {"Al-N": {"shortest_A": 3.78}, "Al-Ta": {"shortest_A": 2.82, "within_3.49_A": {"pairs_per_nm2": 31.1, "mean_A": 2.85}}, "Sc-N": {"shortest_A": 4.02}, "Sc-Ta": {"shortest_A": 3.06, "within_4.08_A": {"pairs_per_nm2": 10.4, "mean_A": 3.06}}}, "work_of_separation_J_m2": 4.36, "work_of_parting_one_layer_within_the_wire_J_m2": 2.73, "found_by": "learned potentials' searches over translations and the number of the wire's formula units, with the lowest forms relaxed in r²SCAN. The orientation and termination were chosen, and the interface was kept sharp."}, "in_the_perfect_crystal": [{"defect": "O as an interstitial", "searched": {"PET-MAD": {"starts": 25, "forms": 2, "paths": 33}, "r²SCAN": {"forms": 2, "paths": 3, "further_tops_looked_at": 2}}, "forms": [{"form": "A", "O": {"neighbours_A": {"Al": [1.82, 1.82, 1.82], "Sc": [2.12]}, "next_atom_beyond_those_A": 3.19, "Voronoi_volume_A3": 10.5, "Bader_charge_e": -1.87}, "over_the_lowest_form_eV": {"r²SCAN": 0.0}}, {"form": "B", "O": {"neighbours_A": {"Al": [1.76, 1.76], "Sc": [2.21, 2.21]}, "next_atom_beyond_those_A": 2.9, "Voronoi_volume_A3": 10.5, "Bader_charge_e": -1.8}, "over_the_lowest_form_eV": {"r²SCAN": 0.34}}], "main_hops": [{"hop": 1, "between_forms": ["A", "B"], "atoms_that_move_A": [["O", 1.13]], "O_at_the_top": {"neighbours_A": {"Al": [1.76, 1.76]}, "next_atom_beyond_those_A": 2.16, "Voronoi_volume_A3": 10.7, "Bader_charge_e": -1.82}, "top_over_its_two_ends_eV": {"r²SCAN": [0.46, 0.12]}, "top_over_the_lowest_form_eV": {"r²SCAN": 0.46}}, {"hop": 2, "between_forms": ["A", "B"], "atoms_that_move_A": [["O", 2.09]], "O_at_the_top": {"neighbours_A": {"Al": [1.82, 2.06, 2.07], "Sc": [2.18, 2.18]}, "next_atom_beyond_those_A": 2.62, "Voronoi_volume_A3": 9.7, "Bader_charge_e": -1.87}, "top_over_its_two_ends_eV": {"r²SCAN": [0.59, 0.25]}, "top_over_the_lowest_form_eV": {"r²SCAN": 0.59}}], "lowest_route_in_any_direction": {"hops_in_a_repeat": 4, "repeat_A": 4.09, "highest_hop": 2, "migration_barrier_eV": {"r²SCAN": 0.59, "PBEsol": 0.43, "RPBE": 0.52}}}], "at_the_interface": [{"defect": "O as an interstitial", "searched": {"PET-MAD": {"starts": 122, "forms": 25, "paths": 259}, "r²SCAN": {"forms": 9, "paths": 5, "further_tops_looked_at": 6}}, "forms": [{"form": "A", "O": {"height_A": -1.06, "neighbours_A": {"Al": [1.79, 1.79], "Sc": [2.02], "Ta": [2.22]}, "next_atom_beyond_those_A": 2.9, "Voronoi_volume_A3": 10.8}, "over_the_lowest_form_eV": {"r²SCAN": 0.0}}, {"form": "B", "O": {"height_A": 0.22, "neighbours_A": {"Sc": [1.91], "Ta": [1.98, 1.98, 1.98], "N": [2.49]}, "next_atom_beyond_those_A": 3.22, "Voronoi_volume_A3": 11.1}, "over_the_lowest_form_eV": {"r²SCAN": 0.07}}, {"form": "C", "O": {"height_A": -2.79, "neighbours_A": {"Al": [1.82, 1.86, 1.86], "Sc": [2.13]}, "next_atom_beyond_those_A": 3.23, "Voronoi_volume_A3": 10.9}, "over_the_lowest_form_eV": {"r²SCAN": 0.11}}, {"form": "D", "O": {"height_A": -2.48, "neighbours_A": {"Al": [1.76, 1.78], "Sc": [2.19, 2.21]}, "next_atom_beyond_those_A": 2.83, "Voronoi_volume_A3": 10.7}, "over_the_lowest_form_eV": {"r²SCAN": 0.26}}, {"form": "E", "O": {"height_A": -2.08, "neighbours_A": {"Al": [1.79, 1.86, 1.86], "Sc": [2.09]}, "next_atom_beyond_those_A": 3.11, "Voronoi_volume_A3": 10.5}, "over_the_lowest_form_eV": {"r²SCAN": 0.26}}, {"form": "F", "O": {"height_A": -3.23, "neighbours_A": {"Al": [1.77, 1.77], "Sc": [2.14, 2.18]}, "next_atom_beyond_those_A": 2.95, "Voronoi_volume_A3": 10.5}, "over_the_lowest_form_eV": {"r²SCAN": 0.29}}], "main_hops": [{"hop": 1, "between_forms": ["D", "C"], "atoms_that_move_A": [["O", 0.95]], "O_at_the_top": {"height_A": -2.61, "neighbours_A": {"Al": [1.78, 1.78]}, "next_atom_beyond_those_A": 2.16, "Voronoi_volume_A3": 10.8}, "top_over_its_two_ends_eV": {"r²SCAN": [0.07, 0.22]}, "top_over_the_lowest_form_eV": {"r²SCAN": 0.32}}, {"hop": 2, "between_forms": ["C", "E"], "atoms_that_move_A": [["O", 1.61]], "O_at_the_top": {"height_A": -2.27, "neighbours_A": {"Al": [1.76, 1.79, 2.3], "Sc": [2.11]}, "next_atom_beyond_those_A": 2.72, "Voronoi_volume_A3": 10.7}, "top_over_its_two_ends_eV": {"r²SCAN": [0.31, 0.15]}, "top_over_the_lowest_form_eV": {"r²SCAN": 0.42}}, {"hop": 3, "between_forms": ["F", "D"], "atoms_that_move_A": [["O", 1.4]], "O_at_the_top": {"height_A": -2.73, "neighbours_A": {"Al": [1.8, 2.12, 2.15], "Sc": [2.14, 2.14]}, "next_atom_beyond_those_A": 2.74, "Voronoi_volume_A3": 10.0}, "top_over_its_two_ends_eV": {"r²SCAN": [0.33, 0.36]}, "top_over_the_lowest_form_eV": {"r²SCAN": 0.62}}], "lowest_route_along_[10-1]": {"hops_in_a_repeat": 6, "repeat_A": {"[10-1]": 2.89, "[-12-1]": 5.0}, "highest_hop": 3, "migration_barrier_eV": {"r²SCAN": 0.62, "PBEsol": 0.46, "RPBE": 0.48}}, "lowest_route_along_[-12-1]": {"hops_in_a_repeat": 6, "repeat_A": {"[10-1]": 2.89, "[-12-1]": 5.0}, "highest_hop": 3, "migration_barrier_eV": {"r²SCAN": 0.62, "PBEsol": 0.46, "RPBE": 0.48}}}], "result": {"in the perfect crystal": {"migration_barrier_eV": {"r²SCAN": 0.59, "PBEsol": 0.43, "RPBE": 0.52}}, "along [10-1]": {"migration_barrier_eV": {"r²SCAN": 0.62, "PBEsol": 0.46, "RPBE": 0.48}}, "along [-12-1]": {"migration_barrier_eV": {"r²SCAN": 0.62, "PBEsol": 0.46, "RPBE": 0.48}}, "segregation_energy_eV_negative_if_bound": {"r²SCAN": -0.22, "PBEsol": -0.18, "RPBE": -0.11}, "easiest_top_over_the_lowest_state_in_the_perfect_crystal_eV": {"r²SCAN": 0.4, "PBEsol": 0.28, "RPBE": 0.37}, "easiest_direction_less_the_perfect_crystal_eV": {"r²SCAN": 0.03, "PBEsol": 0.04, "RPBE": -0.04}, "agreement": "In r²SCAN, PBEsol and RPBE the difference is within 0.05 eV of zero.", "with_the_segregation_energy_counted": {"about": "That difference plus the segregation energy is the change in the activation energy of the flux that this defect carries, while it's dilute and in equilibrium with the perfect crystal. A strongly bound one soon fills its sites, and then gains less. Another defect may carry more.", "easiest_direction_less_the_perfect_crystal_eV": {"r²SCAN": -0.19, "PBEsol": -0.15, "RPBE": -0.15}, "agreement": "The methods agree on the sign. In r²SCAN, PBEsol and RPBE that flux has a lower activation energy along the interface. They span 0.04 eV, or 21% of the largest."}, "log10_rates": {"about": "The common logarithm of (kT/h) exp(−E/kT), per second, with that migration barrier as E. The prefactor is assumed, and entropies and correlation are left out, so it may be off by a few powers of ten. It's for a defect that is already there.", "at_100_C": {"easiest direction": {"r²SCAN": 4.5, "PBEsol": 6.7, "RPBE": 6.4, "spread": 2.2}, "perfect crystal": {"r²SCAN": 4.9, "PBEsol": 7.1, "RPBE": 5.9, "spread": 2.2}}, "at_400_C": {"easiest direction": {"r²SCAN": 8.5, "PBEsol": 9.7, "RPBE": 9.6, "spread": 1.2}, "perfect crystal": {"r²SCAN": 8.7, "PBEsol": 9.9, "RPBE": 9.3, "spread": 1.2}}}}, "structures": {"of": "O as an interstitial, at the interface, relaxed in r²SCAN", "cell_A": [[8.6688, 5.0049, 0.0], [-8.6688, 5.0049, 0.0], [-2.8896, 1.6683, 25.4146]], "interface_at_z_A": 12.71, "symbols": "Sc Al Al Al N N N N Ta Ta Ta Ta Sc Al Al Al N N N N Ta Ta Ta Ta Sc Al Al Al N N N N Ta Ta Ta Ta Sc Al Al Al Sc Al Al Al Sc Al Al Al Sc Al Al Al Sc Al Al Al Ta Ta Ta Ta N N N N Ta Ta Ta Ta N N N N Ta Ta Ta Ta Sc Al Al Al Sc Al Al Al Sc Al Al Al Sc Al Al Al Sc Al Al Al Ta Ta Ta Ta N N N N Ta Ta Ta Ta N N N N Ta Ta Ta Ta Sc Al Al Al Sc Al Al Al Sc Al Al Al Sc Al Al Al Sc Al Al Al Ta Ta Ta Ta N N N N Ta Ta Ta Ta N N N N Ta Ta Ta Ta O", "lowest_form_A": [[1.45, 2.5, 25.11], [-2.83, 4.97, 24.92], [-1.44, 2.57, 24.92], [-0.06, 4.97, 24.92], [1.45, 2.5, 21.14], [-2.9, 5.01, 21.14], [-1.44, 2.5, 21.14], [0.01, 5.01, 21.14], [-0.0, 3.34, 22.6], [-4.33, 5.84, 22.64], [-2.89, 3.34, 22.6], [-1.44, 5.84, 22.6], [-1.44, 7.51, 25.11], [-5.72, 9.98, 24.92], [-4.33, 7.58, 24.92], [-2.94, 9.98, 24.92], [-1.44, 7.51, 21.14], [-5.78, 10.02, 21.14], [-4.33, 7.5, 21.14], [-2.88, 10.02, 21.14], [-2.89, 8.35, 22.6], [-7.22, 10.85, 22.64], [-5.78, 8.35, 22.6], [-4.33, 10.84, 22.6], [4.34, 7.51, 25.11], [0.06, 9.98, 24.92], [1.45, 7.58, 24.92], [2.84, 9.98, 24.92], [4.34, 7.51, 21.14], [-0.0, 10.02, 21.14], [1.45, 7.5, 21.14], [2.9, 10.02, 21.14], [2.89, 8.35, 22.6], [-1.44, 10.85, 22.64], [0.0, 8.35, 22.6], [1.45, 10.84, 22.6], [-1.45, 4.17, 1.95], [2.86, 1.68, 1.98], [1.44, 4.14, 1.98], [0.02, 1.68, 1.98], [1.43, 2.5, 4.32], [-2.9, 5.0, 4.34], [-1.46, 2.5, 4.34], [-0.02, 5.0, 4.34], [4.32, 0.84, 6.69], [-0.02, 3.33, 6.71], [1.43, 0.83, 6.7], [2.88, 3.33, 6.7], [-1.46, 4.16, 9.12], [2.89, 1.65, 9.05], [1.42, 4.18, 9.05], [-0.05, 1.65, 9.07], [1.47, 2.5, 11.34], [-2.96, 5.22, 11.59], [-1.29, 2.34, 11.59], [0.01, 5.01, 11.6], [0.01, 3.34, 13.92], [-4.35, 5.87, 13.86], [-2.86, 3.36, 13.86], [-1.44, 5.85, 13.92], [1.45, 2.51, 15.38], [-2.89, 5.0, 15.35], [-1.45, 2.51, 15.35], [0.01, 5.01, 15.36], [0.0, 3.34, 16.8], [-4.33, 5.84, 16.8], [-2.88, 3.34, 16.8], [-1.44, 5.84, 16.8], [1.45, 2.51, 18.26], [-2.89, 5.01, 18.25], [-1.44, 2.5, 18.25], [0.01, 5.01, 18.25], [0.0, 3.34, 19.7], [-4.33, 5.84, 19.71], [-2.89, 3.34, 19.7], [-1.44, 5.84, 19.7], [-4.34, 9.18, 1.95], [-0.03, 6.68, 1.98], [-1.45, 9.15, 1.98], [-2.88, 6.68, 1.98], [-1.46, 7.5, 4.32], [-5.79, 10.0, 4.34], [-4.35, 7.51, 4.34], [-2.91, 10.0, 4.34], [1.42, 5.83, 6.69], [-2.91, 8.34, 6.7], [-1.46, 5.83, 6.71], [-0.01, 8.33, 6.7], [-4.35, 9.17, 9.09], [-0.01, 6.66, 9.05], [-1.46, 9.19, 9.05], [-2.93, 6.64, 9.07], [-1.43, 7.53, 11.34], [-5.76, 9.98, 11.58], [-4.35, 7.6, 11.6], [-2.91, 10.0, 11.58], [-2.88, 8.35, 13.92], [-7.21, 10.85, 13.84], [-5.78, 8.36, 13.92], [-4.32, 10.85, 13.91], [-1.44, 7.51, 15.38], [-5.78, 10.02, 15.36], [-4.33, 7.52, 15.37], [-2.88, 10.01, 15.37], [-2.88, 8.35, 16.8], [-7.22, 10.85, 16.79], [-5.78, 8.35, 16.8], [-4.33, 10.85, 16.8], [-1.44, 7.51, 18.26], [-5.78, 10.02, 18.25], [-4.33, 7.51, 18.25], [-2.88, 10.02, 18.25], [-2.89, 8.35, 19.7], [-7.22, 10.85, 19.71], [-5.78, 8.35, 19.7], [-4.33, 10.85, 19.7], [1.44, 9.17, 1.95], [5.76, 6.68, 1.98], [4.33, 9.15, 1.98], [2.9, 6.68, 1.98], [4.32, 7.5, 4.32], [-0.0, 10.0, 4.34], [1.43, 7.51, 4.34], [2.87, 10.0, 4.34], [7.22, 5.82, 6.69], [2.87, 8.33, 6.69], [4.32, 5.83, 6.69], [5.77, 8.34, 6.69], [1.42, 9.17, 9.09], [5.76, 6.64, 9.0], [4.29, 9.18, 9.0], [2.83, 6.64, 9.02], [4.26, 7.47, 11.3], [0.07, 9.95, 11.6], [1.43, 7.54, 11.58], [2.87, 10.0, 11.58], [2.9, 8.35, 13.91], [-1.43, 10.82, 13.86], [0.01, 8.34, 13.92], [1.45, 10.85, 13.92], [4.35, 7.52, 15.36], [0.01, 10.01, 15.37], [1.45, 7.51, 15.36], [2.9, 10.02, 15.37], [2.9, 8.35, 16.8], [-1.44, 10.85, 16.8], [0.0, 8.35, 16.8], [1.45, 10.85, 16.8], [4.34, 7.51, 18.25], [0.0, 10.02, 18.25], [1.45, 7.51, 18.25], [2.9, 10.02, 18.25], [2.89, 8.35, 19.7], [-1.44, 10.85, 19.71], [0.0, 8.35, 19.7], [1.45, 10.85, 19.7], [-2.69, 3.46, 11.65]], "top_of_the_easiest_route_A": [[1.45, 2.5, 25.11], [-2.83, 4.97, 24.92], [-1.44, 2.57, 24.92], [-0.06, 4.97, 24.92], [1.45, 2.5, 21.14], [-2.9, 5.01, 21.14], [-1.44, 2.5, 21.14], [0.01, 5.01, 21.14], [-0.0, 3.34, 22.6], [-4.33, 5.84, 22.64], [-2.89, 3.34, 22.6], [-1.44, 5.84, 22.6], [-1.44, 7.51, 25.11], [-5.72, 9.98, 24.92], [-4.33, 7.58, 24.92], [-2.94, 9.98, 24.92], [-1.44, 7.51, 21.14], [-5.78, 10.02, 21.14], [-4.33, 7.5, 21.14], [-2.88, 10.02, 21.14], [-2.89, 8.35, 22.6], [-7.22, 10.85, 22.64], [-5.78, 8.35, 22.6], [-4.33, 10.84, 22.6], [4.34, 7.51, 25.11], [0.06, 9.98, 24.92], [1.45, 7.58, 24.92], [2.84, 9.98, 24.92], [4.34, 7.51, 21.14], [-0.0, 10.02, 21.14], [1.45, 7.5, 21.14], [2.9, 10.02, 21.14], [2.89, 8.35, 22.6], [-1.44, 10.85, 22.64], [0.0, 8.35, 22.6], [1.45, 10.84, 22.6], [-1.44, 4.19, 1.95], [2.88, 1.7, 1.97], [1.45, 4.17, 1.98], [0.02, 1.7, 1.98], [1.46, 2.54, 4.31], [-2.87, 5.04, 4.34], [-1.44, 2.54, 4.34], [0.0, 5.04, 4.33], [4.35, 0.88, 6.69], [0.01, 3.4, 6.65], [1.47, 0.91, 6.7], [2.92, 3.38, 6.67], [-1.49, 4.27, 9.05], [2.95, 1.71, 9.04], [1.62, 4.31, 8.91], [-0.06, 1.7, 9.11], [1.5, 2.5, 11.37], [-2.86, 4.99, 11.58], [-1.49, 2.48, 11.67], [-0.06, 4.94, 11.6], [0.0, 3.32, 13.9], [-4.33, 5.83, 13.83], [-2.9, 3.33, 13.93], [-1.45, 5.84, 13.92], [1.44, 2.5, 15.38], [-2.9, 5.0, 15.37], [-1.45, 2.49, 15.36], [0.0, 5.0, 15.36], [-0.0, 3.33, 16.8], [-4.34, 5.84, 16.8], [-2.89, 3.33, 16.81], [-1.44, 5.83, 16.8], [1.44, 2.5, 18.26], [-2.89, 5.0, 18.26], [-1.44, 2.5, 18.26], [0.0, 5.0, 18.25], [0.0, 3.34, 19.7], [-4.33, 5.84, 19.71], [-2.89, 3.34, 19.7], [-1.44, 5.84, 19.7], [-4.33, 9.2, 1.94], [-0.02, 6.71, 1.97], [-1.44, 9.18, 1.98], [-2.86, 6.71, 1.97], [-1.43, 7.55, 4.32], [-5.76, 10.04, 4.33], [-4.32, 7.55, 4.33], [-2.88, 10.04, 4.35], [1.46, 5.91, 6.66], [-2.87, 8.39, 6.69], [-1.44, 5.9, 6.68], [0.02, 8.42, 6.7], [-4.29, 9.23, 9.1], [0.03, 6.77, 9.03], [-1.43, 9.22, 9.07], [-2.9, 6.73, 9.04], [-1.42, 7.5, 11.34], [-5.68, 10.01, 11.59], [-4.3, 7.55, 11.58], [-2.9, 9.99, 11.6], [-2.89, 8.33, 13.92], [-7.22, 10.84, 13.82], [-5.78, 8.34, 13.92], [-4.33, 10.84, 13.92], [-1.44, 7.5, 15.38], [-5.78, 10.01, 15.36], [-4.34, 7.5, 15.36], [-2.89, 10.0, 15.37], [-2.89, 8.34, 16.81], [-7.22, 10.84, 16.79], [-5.78, 8.34, 16.8], [-4.34, 10.84, 16.81], [-1.44, 7.5, 18.26], [-5.78, 10.01, 18.25], [-4.33, 7.5, 18.25], [-2.89, 10.01, 18.26], [-2.89, 8.34, 19.7], [-7.22, 10.84, 19.71], [-5.78, 8.34, 19.7], [-4.33, 10.84, 19.7], [1.45, 9.2, 1.94], [5.76, 6.71, 1.98], [4.34, 9.17, 1.98], [2.92, 6.71, 1.97], [4.34, 7.54, 4.32], [0.01, 10.05, 4.34], [1.45, 7.56, 4.33], [2.89, 10.04, 4.34], [7.24, 5.91, 6.72], [2.9, 8.4, 6.7], [4.34, 5.89, 6.7], [5.78, 8.39, 6.69], [1.45, 9.27, 9.1], [5.81, 6.73, 9.08], [4.33, 9.24, 9.06], [2.87, 6.74, 9.07], [4.33, 7.53, 11.36], [0.03, 10.03, 11.59], [1.45, 7.54, 11.55], [2.87, 9.99, 11.6], [2.88, 8.33, 13.91], [-1.45, 10.82, 13.86], [0.0, 8.33, 13.91], [1.44, 10.84, 13.92], [4.33, 7.5, 15.38], [-0.0, 10.0, 15.37], [1.44, 7.49, 15.36], [2.89, 10.01, 15.36], [2.89, 8.34, 16.8], [-1.44, 10.84, 16.8], [-0.0, 8.34, 16.8], [1.44, 10.84, 16.8], [4.33, 7.51, 18.26], [-0.0, 10.01, 18.26], [1.44, 7.5, 18.25], [2.89, 10.01, 18.25], [2.89, 8.34, 19.7], [-1.44, 10.84, 19.71], [0.0, 8.34, 19.7], [1.45, 10.84, 19.7], [0.33, 3.63, 9.98]]}, "run_times": ["search for forms and paths on the learned potential PET-MAD (157 atoms): 1,598 s on 16 vCPUs (Intel Xeon).", "r²SCAN relaxations of forms, paths and saddles in the DFT code, 27 runs (109 to 157 atoms): 162 to 2,218 s each on 8 vCPUs (AMD EPYC, AMD EPYC 9755, Intel Xeon).", "search for forms and paths on the learned potential PET-MAD, 12 runs (109 to 157 atoms): 3 to 643 s each on 8 vCPUs (AMD EPYC, Intel Xeon).", "r²SCAN single point, with a search for lower electronic states, in the DFT code, 10 runs (156 to 157 atoms): 50 to 75 s each on one H100.", "PBEsol stresses of the perfect crystal, for its lattice, in the DFT code (4 atoms): 5 s on 16 vCPUs (AMD EPYC).", "PBEsol single point, with a search for lower electronic states, in the DFT code, 3 runs (156 to 157 atoms): 25 to 26 s each on one H100.", "RPBE stresses of the perfect crystal, for its lattice, in the DFT code (4 atoms): 5 s on 16 vCPUs (AMD EPYC).", "RPBE single point, with a search for lower electronic states, in the DFT code, 3 runs (156 to 157 atoms): 24 to 28 s each on one H100.", "r²SCAN single point, with a search for lower electronic states, in the DFT code, 5 runs (108 to 109 atoms): 304 to 815 s each on 8 vCPUs (AMD EPYC, Intel Xeon).", "PBEsol single point, with a search for lower electronic states, in the DFT code, 3 runs (108 to 109 atoms): 174 to 299 s each on 8 vCPUs (AMD EPYC, Intel Xeon).", "RPBE single point, with a search for lower electronic states, in the DFT code, 3 runs (108 to 109 atoms): 138 to 322 s each on 8 vCPUs (AMD EPYC, AMD EPYC 9755, Intel Xeon)."]}